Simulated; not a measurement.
{"formula": "Sc3Pd4In", "space_group": "R-3m", "property": "Bader charges", "method": {"name": "r²SCAN, with Bader's analysis of the density", "program": "our DFT code", "known_error": "In our tests on over 100 crystals, our DFT code's and VASP's mean charges of an element differed by 0.01 e in the median, and by about 0.3 e at most, in perchlorates, where our DFT code's match a calculation with all the electrons."}, "notes": ["Sites are numbered by element in the order of the structure's list, and are given only where an element's atoms differ by 0.05 e or more.", "A Bader charge is not an oxidation state: in a salt it's usually smaller, and in an alloy it also counts how the atoms share the space.", "Our own script averages the atoms' charges, and gives any maximum of the density on a bond between two like atoms of a non-metal or metalloid to those atoms.", "Electrons between the atoms, as in an electride, count as an atom's unless the density has a maximum there."], "caution": "The crystal's structure or ground state is in some doubt; see the notes after the results.", "structure": {"cell": {"a": 4.637, "c": 22.761}, "sites": [["Sc", "3a", 0, 0, 0], ["Sc", "6c", 0, 0, 0.2465], ["Pd", "6c", 0, 0, 0.1201], ["Pd", "6c", 0, 0, 0.3716], ["In", "3b", 0, 0, 0.5]], "relaxed_in": "r²SCAN", "starting_structure": "a guess, made by putting other elements into another crystal's structure, and relaxing or resizing it with learned potentials"}, "values": {"mean_charges_e": {"Sc": 1.62, "Pd": -1.27, "In": 0.23}, "charges_of_unlike_sites_e": {"Pd1": -1.21, "Pd2": -1.33}, "mean_basin_volumes_Å3": {"Sc": 10.6, "Pd": 22.7, "In": 18.8}}, "ground_state": {"method": "r²SCAN", "program": "our DFT code", "energy_above_hull_meV_per_atom": 2, "magnetic_order": "none"}, "notes_on_the_results": {"notes": ["The remaining notes are on the crystal's structure and ground state.", "Learned potentials relaxed some other structures of this formula and put them higher, and DFT didn't calculate them, so one may still be lower."]}, "run_times": {"this_property": ["Our DFT code, r²SCAN single point with Bader charges (8 atoms, 784 k-points): 23 s on 4 vCPUs (AMD EPYC)."]}}